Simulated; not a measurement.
{"reaction": "Cu(acac) + SiH2Cl2 → CuH(SiHCl2)(acac)", "what": "Oxidative addition in the gas: the metal inserts into the Si–H bond of SiH2Cl2.", "abbreviations": {"acac": "acetylacetonate, C5H7O2"}, "about": "One reaction of two uncharged molecules in the gas. The first is a precursor for atomic layer or chemical vapour deposition, a fragment of one or the product of its earlier exchanges, and the other a co-reactant, etchant, by-product or radical that it may meet. Such reactions run where doses overlap, and are only analogues of those on a surface. The reaction was listed by rule, so the same pair may react faster in another way, and its molecules may never have been made. Each is taken as a monomer, though some, such as BH3 and many of Al's, dimerise. Formulas show which atoms are joined, and no multiple bonds.", "method": {"program": "PySCF 2.15.1, in Gaussian basis sets with density fitting. Elements beyond Kr have scalar-relativistic core potentials, and lighter ones no relativity.", "search": "The learned potential OrbMol-v2 searched each molecule's shapes, conformers and spins. It sought the path from random guesses with the bonds half made, and by drawing the free molecules together, and followed each saddle down on both sides. Isomers of one complex are taken to interconvert freely.", "structures": "The lowest few forms of each molecule and the lowest path's saddles were relaxed in ωB97X-D3(BJ), in def2-TZVP with def2-SVP on C and H. So were that path's intermediates, and the reactants' complex and the deepest one where the potential binds them by over 34 kJ/mol, in one whole spin. That functional also gave the harmonic vibrations (by finite differences), the dipoles, the Mayer bond orders and the Hirshfeld charges, whose free atoms are spherical, spin-restricted Hartree–Fock ones.", "energies": "Single points on those structures in def2-TZVPD, with no counterpoise correction. ωB97M-V is the main method, and each molecule has the spin that is lowest in it. Open shells are unrestricted, and so is a singlet saddle, pair's complex or molecule with a partly filled d shell, where ωB97X-D3(BJ) finds that lower. Those states were tested for stability only in that functional, from which the others start. The d⁰ molecules of Cr, Ru and Os were tested too, unless a doubt says otherwise, but are taken as open shells only where all four functionals prefer that by 8 kJ/mol or more, since exact exchange favours it. Other singlet molecules are restricted and untested. r²SCAN has no exact exchange, and usually puts barriers too low. Spin–orbit coupling is left out, but for the levels of free O, OH and halogen atoms, which are from separate first-order PBE0 runs in our DFT code.", "thermal_terms": "Ideal gases at 1 bar, of rigid rotors with unscaled harmonic vibrations, each in one conformer. The entropy of modes under about 100 cm⁻¹ is damped by Grimme's formula. All the methods share these terms.", "rates": "Transition-state theory from the free reactants over each saddle, with Eckart's tunnelling. That is in series with their meeting, as hard spheres 5 Å across, and with the products' parting, by detailed balance with such a meeting (or for a single product, with its falling apart at kT/h). They're forward rates, in the limit of high pressure, with any complex in a steady state. An error of 10 kJ/mol changes one eightfold at 300 °C. The shared entropies' error can be tenfold too, and isn't in the spread."}, "known_errors": ["Against measurements on small molecules, ωB97M-V missed three of our five marks. Its reaction enthalpies are off by 7 kJ/mol on average (8%) in 27 cases with no transition metal, which passed, and by 20 (24%) in 14 with one, which missed. Its 16 rates of abstraction are off threefold on average, which passed. Its 12 other rates are off twentyfold, and their changes between like cases by 106%, which missed. The worst are its only two of transition metals: Ti(NMe2)4 with NH3 is ten million times too slow, for no known reason, and Fe(CO)4 with H2, which changes spin, 20,000 times too fast. Its 20 activation energies are off by 7 kJ/mol (42%), which missed. In that order CCSD(T), which lacks that Ti case, is off by 6%, 16%, elevenfold, eightfold and 21%. Four more cases have no calculated rate. Nearly all the rates are of silanes and germanes, and none is of Mo, W, Ru, Rh or Ir, nor of an exchange between centres, a silylation, an addition to an oxo or a transfer of O.", "In 47 random cases with a rate, most of them small, a separate search from other random starts gave one over ten times higher in 1 (2%), by 300,000 times, and over ten times lower in 2.", "DFT refines only the potential's lowest saddle for a stage, unless that fails. "], "caution": "Some of these results are doubtful; see the notes after them.", "molecules": {"Cu(acac)": {"spin": "singlet", "charges_e": ["Cu +0.41"], "dipole_D": 0.51, "symmetry_number": 2}, "SiH2Cl2": {"spin": "singlet", "reacting_bonds": ["Si–H 1.47 Å, order 0.94"], "charges_e": ["Si +0.35"], "dipole_D": 1.23, "symmetry_number": 2}, "CuH(SiHCl2)(acac)": {"spin": "triplet", "reacting_bonds": ["Cu–Si 2.54 Å, order 0.41", "Cu–H 1.53 Å, order 0.85"], "charges_e": ["Cu +0.50"], "dipole_D": 4.07, "symmetry_number": 1}}, "the_parted_bond_in_the_product": "Si–H 2.82 Å, order 0.03", "reaction_enthalpy_at_298_K_kJ_mol": {"ωB97M-V": 190.5, "PW6B95-D3(BJ)": 172.4, "PBE0-D3(BJ)": 154.3, "r²SCAN-D4": 108.2, "range": "82.3 kJ/mol, 53% of their mean size", "signs": "agree"}, "of_which_zero_point_kJ_mol": -4.1, "reaction_entropy_at_298_K_J_mol_K": -139.8, "ωB97M-V_reaction_free_energy_at_1_bar_kJ_mol": {"100 °C": 243.9, "200 °C": 259.5, "300 °C": 275.0, "400 °C": 290.4}, "paths": [{"whole_spin": "singlet", "tries": 288, "path": "None was found, which doesn't show that the reaction is slow.", "lowest_complexes_found": [{"what": "the reactants' complex", "enthalpy_over_the_free_reactants_at_298_K_kJ_mol": {"ωB97M-V": -67.1, "PW6B95-D3(BJ)": -70.7, "PBE0-D3(BJ)": -71.1, "r²SCAN-D4": -75.4, "range": "8.3 kJ/mol, 12% of their mean size", "signs": "agree"}, "entropy_at_298_K_J_mol_K": -170.5, "parting": ["Si–H 1.47 Å, order 0.95"], "forming": ["Cu–Si 3.23 Å, order 0.00", "Cu–H 3.86 Å, order 0.00"], "other_bonds_between_the_two": ["Cu–Cl 2.23 Å, order 0.54", "O–Si 1.95 Å, order 0.49"], "charge_on_the_first_reactants_atoms_e": 0.18}]}, {"whole_spin": "triplet", "tries": 216, "path": "The lowest found. A lower one may exist.", "stages": [{"saddle_between": "the reactants' complex and the product, by descents on the potential, whose saddle is like this one", "imaginary_mode_cm-1": "39i", "enthalpy_over_the_free_reactants_at_298_K_kJ_mol": {"ωB97M-V": 224.6, "PW6B95-D3(BJ)": 200.3, "PBE0-D3(BJ)": 180.5, "r²SCAN-D4": 147.4, "range": "77.2 kJ/mol, 41% of their mean size", "signs": "agree"}, "of_which_zero_point_kJ_mol": -1.9, "entropy_at_298_K_J_mol_K": -162.4, "parting": ["Si–H 1.52 Å, order 0.80"], "forming": ["Cu–Si 2.48 Å, order 0.70", "Cu–H 2.62 Å, order 0.08"], "charge_on_the_first_reactants_atoms_e": 0.41, "spin_on_them": 1.32, "structure_Å": "Cu 0.00 0.00 0.00; C -2.98 -2.88 0.30; H -2.60 -3.39 1.21; H -3.78 -2.20 0.62; H -3.38 -3.63 -0.39; C -1.87 -2.07 -0.31; O -1.38 -1.18 0.46; C -1.44 -2.33 -1.62; H -1.93 -3.12 -2.17; C -0.41 -1.62 -2.26; C -0.01 -1.96 -3.67; H -0.11 -1.06 -4.29; H -0.62 -2.78 -4.08; H 1.05 -2.25 -3.67; O 0.25 -0.66 -1.73; Cl 2.82 1.45 2.39; Si 1.12 1.83 1.25; H 0.10 1.33 2.26; H 1.81 1.88 -0.11; Cl 0.49 3.81 1.26"}]}], "rates": {"whole_spin": "triplet", "caution": "The singlet path has no rate, and may lie lower, so the real rate may be far higher than the one given.", "°C": [100, 200, 300, 400], "log10_rate_constant_cm3_per_molecule_and_s": {"ωB97M-V": [-46.5, -39.8, -35.4, -32.3], "PW6B95-D3(BJ)": [-43.1, -37.1, -33.2, -30.4], "PBE0-D3(BJ)": [-40.3, -34.9, -31.4, -28.9], "r²SCAN-D4": [-35.7, -31.2, -28.4, -26.3], "range": [10.8, 8.6, 7.0, 6.0]}, "ωB97M-V_log10_chance_per_collision": [-36.9, -30.3, -25.9, -22.9], "ωB97M-V_limited_at_300_°C_by": "a saddle", "ωB97M-V_tunnelling_factor_at_the_highest_saddle": [1.0, 1.0, 1.0, 1.0]}, "doubts": ["A single product has to lose its energy in collisions, so at a reactor's low pressure the rate can be far lower, or the product may fall apart in another way.", "The singlet path has no rate, and may lie lower, so the real rate may be far higher than the one given.", "Some of these results are doubtful; see the notes after them."], "notes_on_the_results": {"caution": ["No singlet minimum was found for CuH(SiHCl2)(acac). In ωB97X-D3(BJ) every such start rearranged, the best to a form at least 268 kJ/mol lower, in which a new Si–H bond has formed. So the values below are for a high-lying triplet, and not for what the pair would really form."], "doubts": ["In ωB97X-D3(BJ) CuH(SiHCl2)(acac) has a singlet form at least 268 kJ/mol lower, in which a new Si–H bond has formed, so it may not last.", "DFT didn't confirm the potential's lowest saddle for a stage of the triplet path, so the one given is from its next, which was up to 39 kJ/mol higher.", "The rate is the triplet path's, which the reactants in their lowest spins can reach only by a change of spin. That crossing wasn't calculated, and can make it far slower."]}, "run_times": ["search over shapes, conformers and spins, with the learned potential OrbMol-v2, 3 runs (5 to 20 atoms): 13 to 154 s each on 4 vCPUs (AMD EPYC, Intel Xeon).", "ωB97X-D3(BJ) relaxations and vibrations, and single points in four functionals, in PySCF (15 atoms): 733 s on 8 vCPUs (AMD EPYC).", "ωB97X-D3(BJ) relaxations and vibrations, and single points in four functionals, in PySCF (5 atoms): 66 s on 4 vCPUs (AMD EPYC).", "ωB97X-D3(BJ) relaxations and vibrations, and single points in four functionals, in PySCF (20 atoms): 6,617 s on 16 vCPUs (AMD EPYC).", "search for a reaction's path, with the learned potential OrbMol-v2, 4 runs (20 atoms): 816 to 1,126 s each on 16 vCPUs (AMD EPYC, Intel Xeon).", "ωB97X-D3(BJ) relaxation of a complex, its vibrations, and single points in four functionals, in PySCF (20 atoms): 1,660 s on 16 vCPUs (AMD EPYC).", "ωB97X-D3(BJ) saddle search and vibrations, and single points in four functionals, in PySCF (20 atoms): 12,618 s on 16 vCPUs (AMD EPYC)."]}